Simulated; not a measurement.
{"formula": "Sb16Se3", "space_group": "R-3m", "property": "orbital make-up of the electronic states", "method": {"name": "r²SCAN+rVV10, with Löwdin's projections of the states", "program": "our DFT code", "known_error": "In our tests on 61 crystals, our DFT code and VASP agreed within 0.05 eV on a centre and 1 point on a share nine times in ten, but another choice of orbitals often changes a share by 10 to 60% of itself, and typically moves a centre by 0.1 eV, or by 0.3 for an early metal's d and 0.7 for a metal's p."}, "notes": ["Our DFT code projects the states on free atoms' orbitals, made orthogonal by Löwdin's method, and our own script averages over energy, so counts and shares are approximate.", "A shell's centre is the mean energy of the middle 80% of its filled states, over all its element's atoms, and its marks are the means around their 10% and 90% points. Its count includes its share of the bonds, so a formally empty shell has one too.", "Energies are from the Fermi level, and states are counted down to −17 eV. A shell may have gaps between its marks, so its centre is a mean and needn't be a level. Weight in a distant band can pull a mark far out, and the centre too.", "Densities of states are of both spins, and are converged to about 5%, except beside narrow peaks and in dips. Those at the Fermi level are averaged over about 0.1 eV, so beside a steep edge they take in its tail.", "The rest of the states lies in shells that aren't named, such as most elements' outer s, or in no orbital, as between the atoms.", "These states are calculated without spin–orbit coupling, which would split Sb 5p and Se 4p."], "caution": "The crystal's structure or ground state is in some doubt; see the notes after the results.", "structure": {"cell": {"a": 4.266, "c": 107.559}, "sites": [["Sb", "6c", 0, 0, 0.0515], ["Sb", "6c", 0, 0, 0.1021], ["Sb", "6c", 0, 0, 0.1595], ["Sb", "6c", 0, 0, 0.2096], ["Sb", "6c", 0, 0, 0.2675], ["Sb", "6c", 0, 0, 0.3173], ["Sb", "6c", 0, 0, 0.4211], ["Sb", "6c", 0, 0, 0.4713], ["Se", "3a", 0, 0, 0], ["Se", "6c", 0, 0, 0.3628]], "relaxed_in": "r²SCAN+rVV10", "starting_structure": "a guess, made by putting other elements into another crystal's structure, and relaxing or resizing it with learned potentials"}, "values": {"filled_shells": {"Sb 5s": {"electrons_per_atom": 1.8, "centre_eV": -9.4, "lower_mark_eV": -12.0, "upper_mark_eV": -3.8}, "Sb 5p": {"electrons_per_atom": 3.1, "centre_eV": -3.54, "lower_mark_eV": null, "upper_mark_eV": -1.2}, "Se 4p": {"electrons_per_atom": 4.4, "centre_eV": -3.61, "lower_mark_eV": -6.9, "upper_mark_eV": -1.4}}, "states_at_the_fermi_level_per_eV_per_atom": 0.1, "mean_states_per_eV_per_atom_in_ranges_from_the_fermi_level": {"−1.5 to 0 eV": 0.33, "−0.3 to 0 eV": 0.11, "0 to 0.3 eV": 0.13, "0 to 1.5 eV": 0.51}, "shares_at_the_fermi_level_percent": {"Sb 5p": 74, "Sb 5s": 13, "Se 4p": 8, "the rest": 5}, "states_at_the_fermi_level_per_eV_per_atom_of_its_element": {"Sb 5s": 0.016, "Sb 5p": 0.09, "Se 4p": 0.05}}, "ground_state": {"method": "r²SCAN+rVV10", "program": "our DFT code", "energy_above_hull_meV_per_atom": 13, "magnetic_order": "none"}, "notes_on_the_results": {"notes": ["Part of Sb 5p lies far down, among the s bands, which pull its lower mark down to −8.4 eV, so that isn't given as a value.", "Within 1.5 eV of the Fermi level the density of states, per eV and atom and averaged over about 0.1 eV, is highest (0.72) at +0.85 eV. Within 1.5 eV of the Fermi level it is lowest (0.088) at +0.05 eV.", "The remaining notes are on the crystal's structure and ground state.", "The ground state's bands, in r²SCAN+rVV10, touch or overlap only slightly, and that functional can close a real gap."]}, "run_times": {"this_property": ["Our DFT code, r²SCAN+rVV10 single point with density of states (19 atoms, 10×10×10 k-mesh, 18×18×18 k-mesh for the density of states): 6.0 min on 16 vCPUs (AMD EPYC)."]}}